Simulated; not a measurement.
{"formula": "ZrSb(PO4)3", "space_group": "R3c", "property": "lattice thermal conductivity", "of": {"temperature_K": 300}, "method": {"name": "harmonic phonons by finite displacements in r²SCAN", "program": "Our DFT code for the forces and phonopy 4.13 for the interpolation, with our own scripts for the force constants and sums", "known_error": "In our tests of r²SCAN, 11 of 136 crystals with a measured structure had an imaginary mode, and in 7 crystals whose lowest mode was at 20i to 73i cm⁻¹, VASP's lay within 9 cm⁻¹ of it."}, "notes": ["The values leave out spin–orbit coupling.", "The remaining notes are on the crystal's structure and ground state.", "The gap in r²SCAN is typically 20 to 30% too narrow, by our tests."], "caution": "Some of these results are doubtful; see the notes after them.", "values": {"conductivity_W_per_m_K": null}, "structure": {"cell": {"a": 8.722, "c": 22.303}, "sites": [["Zr", "6a", 0, 0, 0.0009], ["Sb", "6a", 0, 0, 0.2173], ["P", "18b", 0.0627, 0.3733, 0.2795], ["O", "18b", 0.0122, 0.1914, 0.5583], ["O", "18b", 0.0592, 0.1956, 0.2725], ["O", "18b", 0.1318, 0.4555, 0.6232], ["O", "18b", 0.1815, 0.4547, 0.336]], "relaxed_in": "r²SCAN", "starting_structure": "a guess, made by putting other elements into another crystal's structure, and relaxing or resizing it with learned potentials"}, "ground_state": {"method": "r²SCAN", "program": "our DFT code", "energy_above_hull_meV_per_atom": 3, "magnetic_order": "none"}, "notes_on_the_results": {"notes": ["No conductivity was calculated, since the Boltzmann equation needs every phonon to be real.", "There are imaginary modes at 3 of the 4 wavevectors that were calculated. The lowest calculated mode is 44i cm⁻¹ at Γ. It has 97% of its kinetic energy on O, and moves the atoms mostly perpendicular to c. O moves furthest. So the crystal would distort at 0 K, unless zero-point motion prevents it. Heat can make such a structure stable, which harmonic phonons can't show."]}, "run_times": {"this_property": ["Our DFT code, r²SCAN single point (34 atoms, 4×4×4 k-mesh): 38 s on 4 vCPUs (AMD EPYC).", "Our DFT code, r²SCAN single point, 153 runs: from 22 s (34 atoms, 4×4×4 k-mesh) to 97 s (68 atoms, 32 k-points) on 16 vCPUs, summing to 1.7 h.", "Our DFT code, r²SCAN DFPT permittivity and Born charges with their ground state (34 atoms, 25 k-points, further k-points of its own for the field's response): 24 s on 16 vCPUs (AMD EPYC).", "phonopy, phonon spectrum and thermal properties from given force constants (34 atoms): 10 s on 4 vCPUs (AMD EPYC).", "phonopy, phonon density of states from given force constants (34 atoms): 4 s on 4 vCPUs (AMD EPYC).", "Together these used 27 vCPU-hours."]}}